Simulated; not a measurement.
{"material": "I4/mcm CuAl₂(110) on P6₃/mmc WSe₂(0001)", "family": "metals on semiconductors and insulators", "design": {"substrate": "WSe2", "film": "CuAl2", "fit": 1}, "method": "One abrupt interface between two stoichiometric slabs in vacuum, at 0 K, with the film strained to the substrate. Indices are on the axes of each space group's standard setting. Each crystal was relaxed beforehand in r²SCAN+rVV10 in VASP. The learned potential PET-MAD ranked its faces and endings, and with D3 chose the arrangement, and but for magnetic metals and some other magnets set the film's thinning and inner displacements and each slab's far face, which DFT holds as they are. r²SCAN+rVV10 in our DFT code (PAW, 480 eV, dipole correction) relaxed up to 6 Å on each side of the interface, and the same atoms of each slab alone, for up to three pairs of endings. The values are those of the pair with the highest work of separation less the cost of its two cuts, which is the potential's less what the bare slabs gain in DFT. Band edges are those of the unstrained bulk crystals in HSE06, plus any spin–orbit shift from r²SCAN in VASP, lined up by the atoms' potentials in each slab's middle, and followed to the interface along any field there.", "check_against_measurements": {"summary": "The barriers were compared with published measurements on 249 pairs, whatever face was measured and with a pair's two barriers related by its measured gap, and were 0.45 eV off for electrons and 0.53 for holes (root mean square), with the largest misses on wide gaps. Their differences between two substrates under one metal beat predicting none, though for electrons only narrowly without the gaps of over 5 eV, but those between two metals on one substrate didn't: they were 0.44 eV off against 0.38, though 70% of those measured at 0.2 eV or more had the right sign. The works were compared with those of 62 pairs, mostly from liquid drops on ceramics or glass and then raised by 28% (the median by which the solid metals' calculated surface energies exceed their liquids' measured surface tensions), and were 0.76 J/m² too high on average, most of all on nitrides, SiC and diamond, and their differences were worse than predicting none (1.04 against 0.54 J/m²). The dipole is unchecked. Where two metals' barriers were calculated to differ by 0.65 eV or more, the measured difference was typically a third of that, so a ranking of metals is the calculation's, and may not hold in real contacts. The 25 electron barriers that were calculated at 0.6 eV or less, with 1.5 eV or more for holes, were 0.5 eV too low on average. About a fifth of the library was added after this comparison: most of its magnets, ordered alloys and semimetals, every crystal of over 24 atoms, and those with Pr, Nd or a noble gas. Eleven electron barriers with those metals, seven of them Cr's, were then 0.77 eV off, or 0.43 without Cr on BN, which was 2.2 eV too low. Three more were stopped unfinished.", "properties": {"electron barrier": {"bar": "missed, with an error in a change of substrate of 0.63 eV, against a bar of 0.40 and 1.31 for predicting no change", "least_change_taken_as_resolved": "0.65 eV"}, "hole barrier": {"bar": "missed, with an error in a change of substrate of 0.80 eV, against a bar of 0.40 and 1.71 for predicting no change", "least_change_taken_as_resolved": "0.8 eV"}}, "failed": {"a barrier's change between two metals on one substrate": "an error of 0.44 eV, against a bar of 0.40 and 0.38 for predicting no change", "work of separation": "an error in a change of 1.04 J/m², against a bar of 0.45 and 0.54 for predicting no change"}}, "known_limit": "Against measurements of liquid metals on crystals with a gap, this method's works of separation did worse than predicting no change. They are those of ideal, clean faces, and can be many times the measured ones, above all on diamond, SiC and nitrides.", "warnings": ["Nothing tests how far the two crystals would react in time, or whether this interface could be grown. Other faces, endings or oxygen contents can give very different values."], "substrate": {"formula": "WSe2", "space_group": "P6_3/mmc", "lattice_lengths_A": [3.299, 3.299, 13.083], "face": "(0001)", "cells_in_the_ending": 1, "outer_planes_before_relaxing": "Se, W at 1.7 Å", "on_the_relaxed_bare_face": "each element's outermost atom lies at a depth of 0.0 Å for Se and 1.7 Å for W", "hse06_gap_eV": 1.42, "r2scan_rvv10_gap_without_spin_orbit_coupling_eV": 1.12, "spin_orbit_coupling_included": true, "bare_ionisation_energy_eV": 5.12, "bare_electron_affinity_eV": 3.7}, "film": {"formula": "CuAl2", "space_group": "I4/mcm", "lattice_lengths_A": [5.99, 5.99, 4.791], "face": "(110)", "cells_in_the_ending": 1, "outer_planes_before_relaxing": "Al, Cu₂ at 0.8 Å, Al at 1.5 Å, Al₂ at 2.9 Å", "on_the_relaxed_bare_face": "each element's outermost atom lies at a depth of 0.0 Å for Al and 0.4 Å for Cu", "note": "The lattice lengths are the unstrained crystal's, and the bare levels the strained film's.", "bare_work_function_eV": 4.53}, "fit": "4 cells of CuAl₂(110) on 9 of WSe₂(0001), with [1-11] along [11-20], in 84.8 Å² and 180 atoms; the film is strained by +3.3% and +1.2% in the plane and −1.8% along its normal", "values": {"electron_barrier_eV": 0.67, "hole_barrier_eV": 0.74, "work_of_separation_J_per_m2": 0.44, "shortest_distance_across_A": 2.87, "interface_dipole_eV": 0.15}, "standard_errors": {}, "definitions": {"electron_barrier_eV": "The substrate's conduction edge less the Fermi level.", "hole_barrier_eV": "The Fermi level less the substrate's valence edge.", "work_of_separation_J_per_m2": "The energy to part the interface into two relaxed slabs, with the film still strained.", "shortest_distance_across_A": "The shortest distance between an atom of the substrate and one of the film.", "interface_dipole_eV": "How far joining raises the film's levels against the substrate's, from where a common vacuum level puts them."}, "search": ["the learned potential PET-MAD, with D3's dispersion, relaxed 32 placings of 2 pairs of endings, and has a work of separation of 0.72 J/m² for this one", "WSe₂ ends, before relaxing and in one cell of its face, in Se, W at 1.7 Å", "CuAl₂ ends, before relaxing and in one cell of its face, in Al, Cu₂ at 0.8 Å, Al at 1.5 Å, Al₂ at 2.9 Å"], "other_endings": ["in the same DFT with CuAl₂ ending in Al₂, Al at 1.3 Å, Cu₂ at 2.1 Å, Al at 2.9 Å, which ranks 0.09 J/m² behind: electron barrier 0.77 eV, hole barrier 0.65 eV, dipole +0.12 eV and work of separation 0.34 J/m², with a bare work function of 4.59 eV for CuAl₂ and Al–Se nearest across (its joined cell's furthest atom, of Al, moved 0.13 Å)"], "bonding": "shortest distance across 2.87 Å (Al–Se, the film's atom first); contacts within 1.17 times their covalent radii and 0.7 Å of both atoms' shortest: none", "structure": {"cell_A": [[9.898, 0.0, 0.0], [-4.949, 8.572, 0.0], [0.0, 0.0, 50.4]], "symbols": "Se W Se Se W Se Se W Se Se W Se Se W Se Se W Se Se W Se Se W Se Se W Se Se W Se Se W Se Se W Se Se W Se Se W Se Se W Se Se W Se Se W Se Se W Se Se W Se Se W Se Se W Se Se W Se Se W Se Se W Se Se W Se Se W Se Se W Se Se W Se Se W Se Se W Se Se W Se Se W Se Se W Se Se W Se Se W Se Se W Se Al Al Al Cu Cu Al Al Al Al Cu Cu Al Al Al Al Cu Cu Al Al Al Al Cu Cu Al Al Al Al Cu Cu Al Al Al Al Cu Cu Al Al Al Al Cu Cu Al Al Al Al Cu Cu Al Al Al Al Cu Cu Al Al Al Al Cu Cu Al Al Al Al Cu Cu Al Al Al Al Cu Cu Al", "substrate_atoms": 108, "positions_from_the_learned_potential_A": [[1.66, 0.95, 6.95], [0.0, 1.9, 8.61], [1.65, 0.95, 10.27], [-0.0, 1.9, 13.59], [1.65, 0.95, 15.25], [-0.0, 1.9, 16.92], [1.65, 0.95, 20.13], [-0.0, 1.9, 21.8], [1.65, 0.95, 23.46], [-0.07, 1.84, 26.77], [1.57, 0.9, 28.43], [-0.08, 1.88, 30.1], [0.01, 3.8, 6.95], [-1.65, 4.76, 8.61], [0.0, 3.8, 10.27], [-1.65, 4.76, 13.59], [-0.0, 3.81, 15.25], [-1.65, 4.76, 16.92], [-0.0, 3.81, 20.13], [-1.65, 4.76, 21.8], [-0.0, 3.81, 23.46], [-1.72, 4.72, 26.79], [-0.07, 3.76, 28.43], [-1.71, 4.69, 30.09], [-1.64, 6.66, 6.95], [-3.3, 7.61, 8.61], [-1.65, 6.66, 10.27], [-3.3, 7.62, 13.59], [-1.65, 6.67, 15.25], [-3.3, 7.62, 16.92], [-1.65, 6.67, 20.13], [-3.3, 7.62, 21.8], [-1.65, 6.67, 23.46], [-3.36, 7.57, 26.78], [-1.71, 6.61, 28.45], [-3.37, 7.56, 30.07], [4.96, 0.95, 6.95], [3.3, 1.9, 8.61], [4.95, 0.95, 10.27], [3.3, 1.9, 13.59], [4.95, 0.95, 15.25], [3.3, 1.9, 16.92], [4.95, 0.95, 20.13], [3.3, 1.9, 21.8], [4.95, 0.95, 23.46], [3.23, 1.84, 26.78], [4.89, 0.9, 28.45], [3.23, 1.85, 30.08], [3.31, 3.8, 6.95], [1.65, 4.76, 8.61], [3.3, 3.8, 10.27], [1.65, 4.76, 13.59], [3.3, 3.81, 15.25], [1.65, 4.76, 16.92], [3.3, 3.81, 20.13], [1.65, 4.76, 21.8], [3.3, 3.81, 23.46], [1.59, 4.7, 26.76], [3.23, 3.76, 28.43], [1.58, 4.71, 30.08], [1.66, 6.66, 6.95], [0.0, 7.61, 8.61], [1.65, 6.66, 10.27], [-0.0, 7.62, 13.59], [1.65, 6.67, 15.25], [-0.0, 7.62, 16.92], [1.65, 6.67, 20.13], [-0.0, 7.62, 21.8], [1.65, 6.67, 23.46], [-0.07, 7.57, 26.78], [1.59, 6.61, 28.42], [-0.05, 7.57, 30.08], [8.25, 0.95, 6.95], [6.6, 1.9, 8.61], [8.25, 0.95, 10.27], [6.6, 1.9, 13.59], [8.25, 0.95, 15.25], [6.6, 1.9, 16.92], [8.25, 0.95, 20.13], [6.6, 1.9, 21.8], [8.25, 0.95, 23.46], [6.53, 1.85, 26.78], [8.18, 0.9, 28.44], [6.52, 1.86, 30.1], [6.61, 3.8, 6.95], [4.95, 4.76, 8.61], [6.6, 3.8, 10.27], [4.95, 4.76, 13.59], [6.6, 3.81, 15.25], [4.95, 4.76, 16.92], [6.6, 3.81, 20.13], [4.95, 4.76, 21.8], [6.6, 3.81, 23.46], [4.89, 4.72, 26.77], [6.53, 3.76, 28.44], [4.89, 4.71, 30.09], [4.96, 6.66, 6.95], [3.3, 7.61, 8.61], [4.95, 6.66, 10.27], [3.3, 7.62, 13.59], [4.95, 6.67, 15.25], [3.3, 7.62, 16.92], [4.95, 6.67, 20.13], [3.3, 7.62, 21.8], [4.95, 6.67, 23.46], [3.24, 7.57, 26.76], [4.87, 6.61, 28.43], [3.22, 7.54, 30.09], [-0.44, 3.37, 43.45], [7.07, 2.0, 43.45], [7.03, 4.83, 42.08], [0.84, 2.69, 41.36], [-0.39, 4.83, 41.36], [8.27, 2.69, 40.68], [-1.68, 5.51, 39.29], [5.85, 4.15, 39.29], [8.27, 2.69, 37.96], [-0.39, 4.83, 37.24], [0.85, 2.69, 37.24], [7.03, 4.83, 36.52], [-0.44, 3.36, 35.2], [7.04, 2.0, 35.19], [7.0, 4.84, 33.78], [5.78, 2.7, 33.1], [4.55, 4.85, 32.98], [8.27, 2.7, 32.73], [4.51, 3.37, 43.45], [2.12, 2.0, 43.45], [2.08, 4.83, 42.08], [5.79, 2.69, 41.36], [4.56, 4.83, 41.36], [3.32, 2.69, 40.68], [3.27, 5.51, 39.29], [0.9, 4.15, 39.29], [3.32, 2.69, 37.96], [4.55, 4.83, 37.24], [5.79, 2.69, 37.25], [2.09, 4.83, 36.46], [4.54, 3.41, 35.17], [2.16, 2.03, 35.22], [2.09, 4.86, 33.69], [0.84, 2.7, 33.14], [-0.4, 4.86, 33.14], [3.3, 2.67, 32.69], [-2.91, 7.66, 43.45], [4.59, 6.29, 43.45], [9.5, 0.54, 42.08], [-1.63, 6.97, 41.36], [2.08, 0.54, 41.36], [5.79, 6.97, 40.68], [0.8, 1.23, 39.29], [3.37, 8.44, 39.29], [5.8, 6.97, 37.96], [2.08, 0.55, 37.25], [-1.63, 6.97, 37.25], [9.51, 0.54, 36.53], [-2.97, 7.64, 35.24], [4.54, 6.24, 35.15], [9.48, 0.55, 33.8], [3.32, 7.0, 32.99], [7.01, 0.56, 33.13], [5.81, 7.01, 32.72], [2.03, 7.66, 43.45], [-0.36, 6.29, 43.45], [4.56, 0.54, 42.08], [3.32, 6.97, 41.36], [7.03, 0.54, 41.36], [0.84, 6.97, 40.68], [5.74, 1.23, 39.29], [-1.57, 8.44, 39.29], [0.85, 6.97, 37.96], [7.03, 0.54, 37.25], [3.32, 6.96, 37.24], [4.56, 0.54, 36.54], [2.09, 7.67, 35.17], [-0.31, 6.29, 35.22], [4.55, 0.58, 33.83], [-1.64, 6.99, 33.22], [2.08, 0.56, 33.21], [0.8, 7.03, 32.7]], "relaxed_positions_A": [[1.66, 0.95, 6.95], [0.0, 1.9, 8.61], [1.65, 0.95, 10.27], [0.0, 1.9, 13.59], [1.65, 0.95, 15.25], [0.0, 1.9, 16.92], [1.65, 0.95, 20.13], [0.0, 1.9, 21.8], [1.65, 0.95, 23.46], [-0.04, 1.87, 26.66], [1.6, 0.92, 28.33], [-0.05, 1.87, 30.0], [0.01, 3.8, 6.95], [-1.65, 4.76, 8.61], [0.0, 3.8, 10.27], [-1.65, 4.76, 13.59], [0.0, 3.81, 15.25], [-1.65, 4.76, 16.92], [0.0, 3.81, 20.13], [-1.65, 4.76, 21.8], [0.0, 3.81, 23.46], [-1.69, 4.73, 26.66], [-0.04, 3.77, 28.32], [-1.69, 4.71, 30.0], [-1.64, 6.66, 6.95], [-3.3, 7.61, 8.61], [-1.65, 6.66, 10.27], [-3.3, 7.62, 13.59], [-1.65, 6.67, 15.25], [-3.3, 7.62, 16.92], [-1.65, 6.67, 20.13], [-3.3, 7.62, 21.8], [-1.65, 6.67, 23.46], [-3.34, 7.58, 26.66], [-1.69, 6.62, 28.33], [-3.35, 7.57, 29.99], [4.96, 0.95, 6.95], [3.3, 1.9, 8.61], [4.95, 0.95, 10.27], [3.3, 1.9, 13.59], [4.95, 0.95, 15.25], [3.3, 1.9, 16.92], [4.95, 0.95, 20.13], [3.3, 1.9, 21.8], [4.95, 0.95, 23.46], [3.25, 1.86, 26.66], [4.92, 0.92, 28.32], [3.26, 1.88, 29.98], [3.31, 3.8, 6.95], [1.65, 4.76, 8.61], [3.3, 3.8, 10.27], [1.65, 4.76, 13.59], [3.3, 3.81, 15.25], [1.65, 4.76, 16.92], [3.3, 3.81, 20.13], [1.65, 4.76, 21.8], [3.3, 3.81, 23.46], [1.6, 4.72, 26.65], [3.26, 3.78, 28.31], [1.61, 4.72, 29.99], [1.66, 6.66, 6.95], [0.0, 7.61, 8.61], [1.65, 6.66, 10.27], [0.0, 7.62, 13.59], [1.65, 6.67, 15.25], [0.0, 7.62, 16.92], [1.65, 6.67, 20.13], [0.0, 7.62, 21.8], [1.65, 6.67, 23.46], [-0.04, 7.58, 26.66], [1.62, 6.63, 28.31], [-0.03, 7.58, 29.99], [8.25, 0.95, 6.95], [6.6, 1.9, 8.61], [8.25, 0.95, 10.27], [6.6, 1.9, 13.59], [8.25, 0.95, 15.25], [6.6, 1.9, 16.92], [8.25, 0.95, 20.13], [6.6, 1.9, 21.8], [8.25, 0.95, 23.46], [6.56, 1.87, 26.65], [8.21, 0.91, 28.31], [6.56, 1.87, 29.98], [6.61, 3.8, 6.95], [4.95, 4.76, 8.61], [6.6, 3.8, 10.27], [4.95, 4.76, 13.59], [6.6, 3.81, 15.25], [4.95, 4.76, 16.92], [6.6, 3.81, 20.13], [4.95, 4.76, 21.8], [6.6, 3.81, 23.46], [4.91, 4.72, 26.64], [6.56, 3.77, 28.31], [4.91, 4.72, 29.98], [4.96, 6.66, 6.95], [3.3, 7.61, 8.61], [4.95, 6.66, 10.27], [3.3, 7.62, 13.59], [4.95, 6.67, 15.25], [3.3, 7.62, 16.92], [4.95, 6.67, 20.13], [3.3, 7.62, 21.8], [4.95, 6.67, 23.46], [3.26, 7.58, 26.64], [4.9, 6.62, 28.31], [3.26, 7.58, 29.99], [-0.45, 3.38, 43.57], [7.06, 2.01, 43.57], [7.02, 4.84, 42.2], [0.83, 2.7, 41.48], [-0.4, 4.84, 41.48], [8.26, 2.7, 40.8], [-1.69, 5.52, 39.41], [5.84, 4.16, 39.41], [8.26, 2.7, 38.08], [-0.4, 4.84, 37.36], [0.84, 2.7, 37.37], [7.02, 4.84, 36.64], [-0.43, 3.38, 35.32], [7.04, 2.0, 35.31], [7.0, 4.85, 33.87], [5.79, 2.7, 33.22], [4.55, 4.84, 33.11], [8.27, 2.7, 32.88], [4.5, 3.38, 43.57], [2.11, 2.01, 43.57], [2.07, 4.84, 42.2], [5.78, 2.7, 41.48], [4.55, 4.84, 41.48], [3.31, 2.7, 40.8], [3.26, 5.52, 39.41], [0.89, 4.16, 39.41], [3.31, 2.7, 38.08], [4.55, 4.84, 37.36], [5.79, 2.7, 37.36], [2.08, 4.84, 36.62], [4.54, 3.42, 35.28], [2.14, 2.04, 35.32], [2.1, 4.85, 33.81], [0.85, 2.7, 33.24], [-0.39, 4.85, 33.24], [3.31, 2.66, 32.74], [-2.92, 7.67, 43.57], [4.59, 6.3, 43.57], [9.5, 0.55, 42.2], [-1.64, 6.98, 41.48], [2.07, 0.55, 41.48], [5.79, 6.98, 40.8], [0.79, 1.24, 39.41], [3.37, 8.45, 39.41], [5.79, 6.98, 38.08], [2.08, 0.55, 37.36], [-1.64, 6.98, 37.37], [9.5, 0.55, 36.65], [-2.95, 7.64, 35.33], [4.54, 6.26, 35.26], [9.5, 0.53, 33.89], [3.32, 6.99, 33.14], [7.02, 0.55, 33.23], [5.82, 7.01, 32.76], [2.03, 7.67, 43.57], [-0.36, 6.3, 43.57], [4.55, 0.55, 42.2], [3.31, 6.98, 41.48], [7.02, 0.55, 41.48], [0.84, 6.98, 40.8], [5.74, 1.24, 39.41], [-1.58, 8.45, 39.41], [0.84, 6.98, 38.08], [7.02, 0.55, 37.36], [3.31, 6.98, 37.36], [4.55, 0.55, 36.64], [2.08, 7.67, 35.29], [-0.34, 6.31, 35.32], [4.56, 0.57, 33.89], [-1.64, 6.99, 33.29], [2.08, 0.56, 33.3], [0.81, 7.01, 32.78]], "largest_force_eV_per_A": 0.038}, "run_times": ["structure search with the learned potential PET-MAD and D3 (180 atoms): 163 s on 16 vCPUs (AMD EPYC).", "r²SCAN+rVV10 potentials and edges of a bulk crystal in our DFT code (6 atoms): 6 s on 16 vCPUs (AMD EPYC).", "HSE06 band edges of a bulk crystal in our DFT code (6 atoms): 15 s on 16 vCPUs (AMD EPYC).", "r²SCAN+rVV10 relaxation of a slab in our DFT code, 5 runs (72 to 180 atoms): 53 to 1,148 s each on 16 vCPUs (Intel Xeon).", "r²SCAN+rVV10 single point of a slab in our DFT code, 2 runs (180 atoms): 213 to 260 s each on 60 vCPUs (AMD EPYC, Intel Xeon).", "r²SCAN+rVV10 single point of a slab in our DFT code, 3 runs (72 to 108 atoms): 47 to 576 s each on 16 vCPUs (Intel Xeon)."]}